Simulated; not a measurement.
{"property": "local vibrational modes of a defect", "host": "β-Si₃N₄", "formula": "Si3N4", "defect": "C on a site of Si paired with Ti on a site of Si", "symbol": "C_Si–Ti_Si", "charge": "-2", "space_group_of_the_host": "P6_3/m", "series": ["Local modes of C on a site of Si paired with another defect, in β-Si₃N₄", "Local modes of C_Si–Ti_Si in β-Si₃N₄, by charge", "Local modes of C_Si–Ti_Si(-2) across hosts"], "method": "Every value is calculated by DFT, and not measured, in the plane-wave PAW program VASP 6.6.1, and is in the meta-GGA r²SCAN unless it's under another method's name. The cell has 84 sites, on the lattice of r²SCAN in our DFT code, with one mean-value k-point, a cutoff of 500 eV and the PAW files C_GW_new, N_GW_new, Si and Ti_sv_GW. Its charge has a uniform background, and its forces no correction for that. Each run began with a rough one in PBEsol, from neutral atoms, whose mismatch in charge can set off a BRMIX warning there. The form and spin that it starts from were the lowest at this charge in HSE06, in a search of many sites, shapes and spins in our DFT code, on an earlier build, in which this charge is stable for some Fermi levels. That leaves out states whose carrier spreads into the host's bands. Such a search misses a lower form in about 4% of cases. r²SCAN relaxed that start, and moved the light atom (C#1) by ±0.02 Å along three axes. The other force constants began as the perfect supercell's in r²SCAN, with guessed springs for new bonds. Those that a local mode needs were then calculated, by further moves along it, until at least 95% of it lay along calculated moves. That analysis is by our own code. To compare methods, the screened hybrid HSE06 and the GGAs PBEsol and RPBE were each set to relax the defect in that cell, and to move it there along the highest of those modes, up to three (only the highest of a degenerate set), allowing for a small change in their shape. All keep that one lattice. Each method's own would change its values. There is no dispersion term, spin–orbit coupling, temperature or zero-point expansion of the lattice.", "lab_check": "For modes of heavier atoms, r²SCAN passed a check against 45 measured lines in semiconductors, with none in an oxide. It found no mode for one. Its harmonic values of the rest were 2.0% off on average and 9% at worst, and its changes between defects in one host were 8% off, with the right sign in 269 of the 270 that were over 3%. HSE06 was about 2% off, and PBEsol and RPBE 3 to 4% too low. Over both H and heavier atoms, 45 isotope shifts were 4.6% off. Most of the measured lines were read in abstracts, reviews and tables, and no mode in a gap of the host's bands was among them.", "known_error": "In 95 defects in oxides, nitrides and other crystals with wide gaps, a cell of about twice this size changed local modes by 0.5% on average and 2.6% at most, but for one that relaxed otherwise. A 2×2×2 k-mesh changed those of about 120 defects by 0.2% on average and 3% at most. Harder PAW files at 950 eV changed 115 defects' modes by 0.5% on average and 7% at most. Moving every atom changed three defects' by at most 0.2%. A mode near a band's edge can count as local in one cell and not in another, and one can be missed if it's weakly localised, above all in a gap, or if it lies mostly on a displaced neighbour. Under 1,000 cm⁻¹ HSE06's values, which come from its forces, are now and then rough. ", "definitions": "A local mode here lies outside the perfect crystal's phonon bands (over 1% above their top, or in a gap and 2.5% clear of them), and has at least 30% of its kinetic energy on the light atoms and their neighbours. The defect's other atoms may have modes of their own, which are given apart, and only where they were calculated and lie over 2% above the bands. The point group is that of the atoms within about 3 Å of the defect, to 0.05 Å. Modes that it makes degenerate are given as one, at their mean, since the cell's shape and its k-points can split them, and can lower the point group too. Wavenumbers are harmonic unless they're called anharmonic, and are for each element's commonest isotope. Whether a mode shows in infrared absorption or Raman scattering isn't calculated. A light atom's force constants and own wavenumbers are with every other atom held, along its three principal axes, and aren't lines of a spectrum. Its quartiles are those of the wavenumbers among which its kinetic energy along that axis is shared once all atoms move. Inside the host's bands these are rough, since they rest mostly on the perfect crystal's force constants, and are no sharp lines. A small v is a vacancy.", "notes": ["In the search another spin lay within about 0.1 eV, so its spin is undecided.", "The calculated moves show that the defect has a further mode above the host's bands, higher than any that is listed. It has no value here, as it lies mostly on other atoms, or wasn't calculated in full.", "It may have further local modes, whose calculation didn't settle."], "structure_in_r²SCAN": {"shape": "One C lies 0.79 Å from a 4-fold site of Si, with 3 N at 1.41 to 1.53 Å and 1 Ti at 2.20 Å. One Ti lies 0.32 Å from a 4-fold site of Si, with 5 N at 1.91 to 2.77 Å and 1 C at 2.20 Å. Those two atoms are 2.20 Å apart.", "point_group": "C1", "atoms_Å": {"C#1": "0.000 0.000 0.000", "N#2": "-1.109 -0.290 0.827", "N#3": "1.336 -0.553 0.466", "N#4": "0.081 1.303 -0.800", "Ti#5": "-1.760 -1.045 -0.805", "Si#6": "2.945 0.119 0.590", "Si#7": "-1.974 -0.942 2.120"}, "largest_force_left_eV/Å": 0.006}, "electrons_in_r²SCAN": {"net_spin_μB": 0, "least_gap_within_one_spin_at_the_k_point_eV": 2.33, "energies_of_other_net_spins_above_it_unrelaxed_eV": {"2 μB": 1.99}}, "top_of_the_host's_phonon_bands_in_r²SCAN": "1121 cm⁻¹, from the force constants of a perfect cell of 168 sites. Those lack the long-range field of the longest longitudinal optical waves, which may lie higher, or in a gap. Without that field a gap among the optical bands can also close, and a mode in it then isn't listed.", "local_modes": [{"r²SCAN_wavenumber_cm⁻¹": 1194, "degeneracy": 1, "lies": "6% above the host's phonon bands", "motion": "It mainly stretches N#2–C#1.", "shares_of_its_kinetic_energy": {"N#2": 0.61, "C#1": 0.25, "Si#7": 0.03}, "moves_for_a_longest_of_1": {"C#1": "0.56 0.17 -0.37", "N#2": "-0.62 -0.24 0.74", "N#3": "-0.02 -0.11 0.02", "N#4": "-0.02 0.07 -0.03", "Si#7": "0.09 0.06 -0.12"}, "changes_of_bonds_with_those_moves": {"C#1–N#2": 1.67, "C#1–N#3": -0.29, "C#1–N#4": -0.3, "C#1–Ti#5": 0.42}, "direction_of_C#1's_move": "58° from the c axis", "isotopes_in_r²SCAN": [{"change": "¹³C in place of ¹²C at C#1", "wavenumber_cm⁻¹": 1182, "shift_cm⁻¹": -11.2}, {"change": "¹⁵N in place of ¹⁴N at N#2", "wavenumber_cm⁻¹": 1170, "shift_cm⁻¹": -24.1}], "by_method_cm⁻¹": {"r²SCAN": 1194, "HSE06": 1219, "PBEsol": 1208, "RPBE": 1197}, "methods'_range_as_%_of_their_mean": 2.1}, {"r²SCAN_wavenumber_cm⁻¹": 768, "degeneracy": 1, "lies": "in the gap between the host's phonon bands, from 735 to 854 cm⁻¹, but so near them that the longest longitudinal optical waves, which the cell lacks, may reach it", "shares_of_its_kinetic_energy": {"C#1": 0.34, "N#3": 0.12, "Si#6": 0.11, "N#2": 0.1, "Si#7": 0.09, "N#4": 0.03}, "moves_for_a_longest_of_1": {"C#1": "0.98 -0.15 0.12", "N#2": "-0.04 0.31 -0.38", "N#3": "0.55 -0.03 0.00", "N#4": "-0.23 -0.18 -0.04", "Ti#5": "-0.06 -0.05 -0.01", "Si#6": "-0.36 -0.11 -0.04", "Si#7": "-0.18 -0.13 0.25"}, "changes_of_bonds_with_those_moves": {"C#1–N#2": 0.41, "C#1–N#3": -0.46, "C#1–Ti#5": 0.83}, "direction_of_C#1's_move": "83° from the c axis", "isotopes_in_r²SCAN": [{"change": "¹³C in place of ¹²C at C#1", "wavenumber_cm⁻¹": 757, "shift_cm⁻¹": -11.2}], "by_method_cm⁻¹": {"r²SCAN": 768, "HSE06": 774, "PBEsol": 762, "RPBE": 764}, "methods'_range_as_%_of_their_mean": 1.6}], "light_atoms_in_r²SCAN": [{"atom": "C#1", "neighbours_Å": {"N#2": 1.413, "N#3": 1.519, "N#4": 1.531, "Ti#5": 2.199}, "principal_axes": [{"axis": "-0.87 -0.24 0.44", "force_constant_eV/Å²": 33.4, "own_wavenumber_cm⁻¹": 870, "quartiles_cm⁻¹": [670, 770, 1190]}, {"axis": "-0.48 0.61 -0.62", "force_constant_eV/Å²": 24.4, "own_wavenumber_cm⁻¹": 743, "quartiles_cm⁻¹": [650, 770, 810]}, {"axis": "0.12 0.75 0.65", "force_constant_eV/Å²": 19.1, "own_wavenumber_cm⁻¹": 658, "quartiles_cm⁻¹": [630, 660, 680]}]}], "bonds_by_method_Å": {"C#1–N#2": {"r²SCAN": 1.413, "HSE06": 1.41, "PBEsol": 1.411, "RPBE": 1.416}}, "host_crystal": {"primitive_cell_Å": ["0.0000 0.0000 -2.9061", "3.8027 -6.5865 0.0000", "-7.6055 0.0000 0.0000"], "supercell_matrices": {"84 sites": [[2, 1, 0], [2, -1, -1], [-2, 0, -1]]}}, "run_times": ["r²SCAN relaxation, force constants and local modes, in VASP, in the small cell (84 atoms): 1,923 s on 16 vCPUs (AMD EPYC).", "HSE06 relaxation and displacements, in VASP, in the small cell (84 atoms): 2,793 s on 16 vCPUs (AMD EPYC).", "PBEsol relaxation and displacements, in VASP, in the small cell (84 atoms): 238 s on 16 vCPUs (AMD EPYC).", "RPBE relaxation and displacements, in VASP, in the small cell (84 atoms): 418 s on 16 vCPUs (AMD EPYC).", "r²SCAN single point at another spin, in VASP, in the small cell (84 atoms): 122 s on 16 vCPUs (Intel Xeon)."]}